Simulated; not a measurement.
{"series": "Adsorption of MgCp2 on NHx-ended nitrides", "what_changes": "the nitride", "about": "These values are gathered from the members' own records, and the series may have further members that aren't given here. A pair of members is compared in the methods that have both. The methods disagree on it if two put it in opposite orders, each by more than any stated margin, and it's otherwise too close to tell if one is within that margin. Signs are counted likewise. A percentage is null where the mean size is within the margin. Agreement between methods doesn't show that they're right.", "quantities": [{"quantity": "adsorption energy, in eV", "methods_and_checks": ["Plane-wave PAW DFT, with one adsorbate in a periodic slab's cell. A learned potential proposed the poses, r²SCAN+rVV10 relaxed the best, and the other functionals took its lowest structure, which they relaxed again on metals and left as it was elsewhere, so another form may be lower in them. Each value is for the lowest structure found in which the adsorbate stays whole, counted from the clean slab and the free adsorbate, and is negative for binding. A member that reacted in every start, or in effect in its lowest structure, is missing. Reactions weren't searched for and no barrier was calculated, so a member with no remark on a lower product may be only metastable too. Members can also differ in their cell, as each one's coverage shows, and unlike surfaces in their slab's thickness and in how fully they're ended."], "members": [{"member": "AlN(0001), with NH₂ on three in four of the top Al atoms and NH₃ on the rest", "note": "1.0 per nm²; no bond to the surface; its class is unchecked against measurements", "r²SCAN+rVV10": -0.52, "rev-vdW-DF2": -0.44, "RPBE-D3": -0.56, "HSE06-D3": -0.55, "ωB97M-V": -0.61}, {"member": "β-Si₃N₄(0001) with 6.0 NH₂ and 6.0 NH per nm²", "note": "0.7 per nm²; Mg bonded to the surface's N at 2.17 Å, with 3 Mg–C bonds much stretched; its class is unchecked against measurements; its own record has a doubt", "r²SCAN+rVV10": -0.73, "rev-vdW-DF2": -0.61, "RPBE-D3": -0.9, "HSE06-D3": -0.85, "ωB97M-V": -0.81}, {"member": "TiN(111), with a full layer of NH in the places of the next N", "note": "1.1 per nm²; no bond to the surface; its class is unchecked against measurements", "r²SCAN+rVV10": -0.57, "rev-vdW-DF2": -0.48, "vdW-DF2": -0.5}, {"member": "GaN(0001), with NH₂ on three in four of the top Ga atoms and NH₃ on the rest", "note": "1.0 per nm²; no bond to the surface; its class is unchecked against measurements", "r²SCAN+rVV10": -0.52, "rev-vdW-DF2": -0.42, "RPBE-D3": -0.5, "HSE06-D3": -0.55, "ωB97M-V": -0.57}, {"member": "θ-TaN(0001), with a full layer of NH in the places of the next N", "note": "1.1 per nm²; no bond to the surface; its class is unchecked against measurements", "r²SCAN+rVV10": -0.59, "rev-vdW-DF2": -0.48, "vdW-DF2": -0.5}], "agreement": {"margin": 0.05, "all methods": {"on_each_member's_sign": {"agree": 5, "disagree": 0}, "on_each_pair's_order": {"agree": 5, "disagree": 0, "too_close_to_tell": 5}}, "rev-vdW-DF2 against r²SCAN+rVV10": {"on_each_member's_sign": {"agree": 5, "disagree": 0}, "on_each_pair's_order": {"agree": 5, "disagree": 0, "too_close_to_tell": 5}, "mean_difference": 0.1, "mean_absolute_difference_as_percent_of_the_mean_size": 17.1, "mean_absolute_difference_in_changes_between_members_as_percent_of_their_mean_size": 20.4}, "RPBE-D3 against r²SCAN+rVV10": {"on_each_member's_sign": {"agree": 3, "disagree": 0}, "on_each_pair's_order": {"agree": 2, "disagree": 0, "too_close_to_tell": 1}, "mean_difference": -0.0633, "mean_absolute_difference_as_percent_of_the_mean_size": 13.0, "mean_absolute_difference_in_changes_between_members_as_percent_of_their_mean_size": 90.5}, "HSE06-D3 against r²SCAN+rVV10": {"on_each_member's_sign": {"agree": 3, "disagree": 0}, "on_each_pair's_order": {"agree": 2, "disagree": 0, "too_close_to_tell": 1}, "mean_difference": -0.06, "mean_absolute_difference_as_percent_of_the_mean_size": 10.2, "mean_absolute_difference_in_changes_between_members_as_percent_of_their_mean_size": 42.9}, "ωB97M-V against r²SCAN+rVV10": {"on_each_member's_sign": {"agree": 3, "disagree": 0}, "on_each_pair's_order": {"agree": 2, "disagree": 0, "too_close_to_tell": 1}, "mean_difference": -0.0733, "mean_absolute_difference_as_percent_of_the_mean_size": 12.4, "mean_absolute_difference_in_changes_between_members_as_percent_of_their_mean_size": 19.0}, "vdW-DF2 against r²SCAN+rVV10": {"on_each_member's_sign": {"agree": 2, "disagree": 0}, "on_each_pair's_order": {"agree": 0, "disagree": 0, "too_close_to_tell": 1}, "mean_difference": 0.08, "mean_absolute_difference_as_percent_of_the_mean_size": 13.8, "mean_absolute_difference_in_changes_between_members_as_percent_of_their_mean_size": null}}}]}